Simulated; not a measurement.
{"material": "Pm-3m YPd₃(110) on P6₃mc InN(11-20)", "family": "metals on semiconductors and insulators", "design": {"substrate": "InN", "film": "YPd3", "fit": 1}, "method": "One abrupt interface between two stoichiometric slabs in vacuum, at 0 K, with the film strained to the substrate. Indices are on the axes of each space group's standard setting. Each crystal was relaxed beforehand in r²SCAN+rVV10 in VASP. The learned potential PET-MAD ranked its faces and endings, and with D3 chose the arrangement, and but for magnetic metals and some other magnets set the film's thinning and inner displacements and each slab's far face, which DFT holds as they are. r²SCAN+rVV10 in our DFT code (PAW, 480 eV, dipole correction) relaxed up to 6 Å on each side of the interface, and the same atoms of each slab alone, for up to three pairs of endings. The values are those of the pair with the highest work of separation less the cost of its two cuts, which is the potential's less what the bare slabs gain in DFT. Band edges are those of the unstrained bulk crystals in HSE06, plus any spin–orbit shift from r²SCAN in VASP, lined up by the atoms' potentials in each slab's middle, and followed to the interface along any field there.", "check_against_measurements": {"summary": "The barriers were compared with published measurements on 249 pairs, whatever face was measured and with a pair's two barriers related by its measured gap, and were 0.45 eV off for electrons and 0.53 for holes (root mean square), with the largest misses on wide gaps. Their differences between two substrates under one metal beat predicting none, though for electrons only narrowly without the gaps of over 5 eV, but those between two metals on one substrate didn't: they were 0.44 eV off against 0.38, though 70% of those measured at 0.2 eV or more had the right sign. The works were compared with those of 62 pairs, mostly from liquid drops on ceramics or glass and then raised by 28% (the median by which the solid metals' calculated surface energies exceed their liquids' measured surface tensions), and were 0.76 J/m² too high on average, most of all on nitrides, SiC and diamond, and their differences were worse than predicting none (1.04 against 0.54 J/m²). The dipole is unchecked. Where two metals' barriers were calculated to differ by 0.65 eV or more, the measured difference was typically a third of that, so a ranking of metals is the calculation's, and may not hold in real contacts. The 25 electron barriers that were calculated at 0.6 eV or less, with 1.5 eV or more for holes, were 0.5 eV too low on average. About a fifth of the library was added after this comparison: most of its magnets, ordered alloys and semimetals, every crystal of over 24 atoms, and those with Pr, Nd or a noble gas. Eleven electron barriers with those metals, seven of them Cr's, were then 0.77 eV off, or 0.43 without Cr on BN, which was 2.2 eV too low. Three more were stopped unfinished.", "properties": {"electron barrier": {"bar": "missed, with an error in a change of substrate of 0.63 eV, against a bar of 0.40 and 1.31 for predicting no change", "least_change_taken_as_resolved": "0.65 eV"}, "hole barrier": {"bar": "missed, with an error in a change of substrate of 0.80 eV, against a bar of 0.40 and 1.71 for predicting no change", "least_change_taken_as_resolved": "0.8 eV"}}, "failed": {"a barrier's change between two metals on one substrate": "an error of 0.44 eV, against a bar of 0.40 and 0.38 for predicting no change", "work of separation": "an error in a change of 1.04 J/m², against a bar of 0.45 and 0.54 for predicting no change"}}, "known_limit": "Against measurements of liquid metals on crystals with a gap, this method's works of separation did worse than predicting no change. They are those of ideal, clean faces, and can be many times the measured ones, above all on diamond, SiC and nitrides.", "warnings": ["Nothing tests how far the two crystals would react in time, or whether this interface could be grown. Other faces, endings or oxygen contents can give very different values."], "caution": "Some of these results are doubtful; see the notes after them.", "substrate": {"formula": "InN", "space_group": "P6_3mc", "lattice_lengths_A": [3.54, 3.54, 5.723], "face": "(11-20)", "cells_in_the_ending": 1, "outer_planes_before_relaxing": "In₂N₂, In₂N₂ at 1.8 Å", "on_the_relaxed_bare_face": "each element's outermost atom lies at a depth of 0.0 Å for N and 0.2 Å for In", "hse06_gap_eV": 0.68, "r2scan_rvv10_gap_without_spin_orbit_coupling_eV": 0.04, "spin_orbit_coupling_included": true, "bare_ionisation_energy_eV": 5.95, "bare_electron_affinity_eV": 5.27}, "film": {"formula": "YPd3", "space_group": "Pm-3m", "lattice_lengths_A": [4.083, 4.083, 4.083], "face": "(110)", "cells_in_the_ending": 1, "outer_planes_before_relaxing": "Pd₂, YPd at 1.4 Å, Pd₂ at 2.9 Å", "on_the_relaxed_bare_face": "each element's outermost atom lies at a depth of 0.0 Å for Pd and 1.3 Å for Y", "note": "The lattice lengths are the unstrained crystal's, and the bare levels the strained film's.", "bare_work_function_eV": 4.46}, "fit": "3 cells of YPd₃(110) on 2 of InN(11-20), with [1-10] along [0001], in 70.2 Å² and 152 atoms; the film is strained by +0.1% and −0.9% in the plane and +0.4% along its normal", "values": {"electron_barrier_eV": -0.5, "hole_barrier_eV": 1.18, "work_of_separation_J_per_m2": 2.17, "shortest_distance_across_A": 2.09, "interface_dipole_eV": -0.31}, "standard_errors": {"work_of_separation_J_per_m2": 0.03, "electron_barrier_eV": 0.5, "hole_barrier_eV": 0.5, "interface_dipole_eV": 0.55, "shortest_distance_across_A": 0.03}, "definitions": {"electron_barrier_eV": "The substrate's conduction edge less the Fermi level.", "hole_barrier_eV": "The Fermi level less the substrate's valence edge.", "work_of_separation_J_per_m2": "The energy to part the interface into two relaxed slabs, with the film still strained.", "shortest_distance_across_A": "The shortest distance between an atom of the substrate and one of the film.", "interface_dipole_eV": "How far joining raises the film's levels against the substrate's, from where a common vacuum level puts them.", "standard_errors": "Rough allowances for tied endings, a field in a slab, charge in r²SCAN's bands or a semimetal's gap on the k-mesh. They aren't statistical, and leave out the method's own error."}, "search": ["the learned potential PET-MAD, with D3's dispersion, relaxed 32 placings of 3 pairs of endings, and has a work of separation of 2.12 J/m² for this one", "InN ends, before relaxing and in one cell of its face, in In₂N₂, In₂N₂ at 1.8 Å", "YPd₃ ends, before relaxing and in one cell of its face, in Pd₂, YPd at 1.4 Å, Pd₂ at 2.9 Å"], "other_endings": ["in the same DFT with YPd₃ ending in Pd, YPd at 1.4 Å, Pd₂ at 2.9 Å (the cut goes through a plane of Pd₂, and leaves it partly filled, with Pd), which ranks 0.02 J/m² behind: electron barrier −0.49 eV, hole barrier 1.17 eV, dipole −0.77 eV and work of separation 2.23 J/m², with a bare work function of 4.01 eV for YPd₃ and Pd–N nearest across (its joined cell's furthest atom, of Pd, moved 1.84 Å; less sure, for charge in r²SCAN's own bands, a negative barrier, a rearranged joined cell and a rearranged bare slab)", "in the same DFT with YPd₃ ending in YPd, Pd₂ at 1.4 Å, YPd at 2.9 Å, which ranks 0.15 J/m² behind: electron barrier −0.62 eV, hole barrier 1.30 eV, dipole −1.37 eV and work of separation 2.02 J/m², with a bare work function of 3.29 eV for YPd₃ and Y–N nearest across (its joined cell's furthest atom, of Pd, moved 1.05 Å; less sure, for charge in r²SCAN's own bands and a negative barrier)", "another pair of endings ties with the first, in this ranking or in the potential's alone, so its values could have come first"], "bonding": "shortest distance across 2.09 Å (Pd–N, the film's atom first); contacts within 1.17 times their covalent radii and 0.7 Å of both atoms' shortest: Pd–N 4.3 per nm² at 2.09–2.18 Å, Y–N 1.4 per nm² at 2.44 Å, Pd–In 12.8 per nm² at 2.59–3.11 Å", "structure": {"cell_A": [[5.723, 0.0, 0.0], [0.0, 12.264, 0.0], [0.0, 0.0, 46.08]], "symbols": "In In N N In In N N In In N N In In N N In In N N In In N N In In N N In In N N In In N N In In N N In In N N In In N N In In N N In In N N In In N N In In N N In In N N In In N N In In N N In In N N In In N N In In N N In In N N In In N N In In N N In In N N Y Pd Pd Pd Y Pd Pd Pd Y Pd Pd Pd Y Pd Pd Pd Y Pd Pd Pd Y Pd Pd Pd Y Pd Pd Pd Y Pd Pd Pd Y Pd Pd Pd Y Pd Pd Pd Y Pd Pd Pd Y Pd Pd Pd", "substrate_atoms": 104, "positions_from_the_learned_potential_A": [[5.6, 3.88, 6.77], [2.74, 2.25, 6.76], [3.57, 4.13, 6.52], [0.71, 2.0, 6.52], [0.01, 0.99, 8.27], [2.87, 5.14, 8.27], [3.57, 1.03, 8.31], [0.71, 5.1, 8.31], [0.0, 4.08, 10.11], [2.87, 2.05, 10.11], [3.56, 4.1, 10.07], [0.7, 2.03, 10.07], [0.01, 1.02, 11.85], [2.87, 5.11, 11.85], [3.57, 1.02, 11.85], [0.7, 5.11, 11.85], [0.01, 4.09, 13.62], [2.87, 2.04, 13.62], [3.57, 4.09, 13.62], [0.7, 2.04, 13.62], [0.01, 1.02, 15.39], [2.87, 5.11, 15.39], [3.57, 1.02, 15.39], [0.7, 5.11, 15.39], [0.01, 4.09, 17.16], [2.87, 2.04, 17.16], [3.57, 4.09, 17.16], [0.7, 2.04, 17.16], [0.01, 1.02, 18.93], [2.87, 5.11, 18.93], [3.57, 1.02, 18.93], [0.7, 5.11, 18.93], [0.01, 4.09, 20.7], [2.87, 2.04, 20.7], [3.57, 4.09, 20.7], [0.7, 2.04, 20.7], [0.01, 1.02, 22.47], [2.87, 5.11, 22.47], [3.57, 1.02, 22.47], [0.7, 5.11, 22.47], [0.0, 4.07, 24.25], [2.86, 2.06, 24.19], [3.56, 4.1, 24.28], [0.7, 2.03, 24.25], [0.01, 1.05, 26.05], [2.86, 5.13, 26.06], [3.57, 1.04, 25.97], [0.7, 5.09, 26.03], [5.71, 4.34, 27.93], [2.86, 2.23, 27.55], [3.52, 4.31, 28.0], [0.71, 2.29, 27.65], [5.6, 10.01, 6.77], [2.74, 8.38, 6.76], [3.57, 10.26, 6.52], [0.71, 8.13, 6.52], [0.01, 7.13, 8.27], [2.87, 11.27, 8.27], [3.57, 7.16, 8.31], [0.71, 11.23, 8.31], [0.0, 10.21, 10.11], [2.87, 8.19, 10.11], [3.56, 10.23, 10.07], [0.7, 8.16, 10.07], [0.01, 7.15, 11.85], [2.87, 11.24, 11.85], [3.57, 7.15, 11.85], [0.7, 11.24, 11.85], [0.01, 10.22, 13.62], [2.87, 8.18, 13.62], [3.57, 10.22, 13.62], [0.7, 8.18, 13.62], [0.01, 7.15, 15.39], [2.87, 11.24, 15.39], [3.57, 7.15, 15.39], [0.7, 11.24, 15.39], [0.01, 10.22, 17.16], [2.87, 8.18, 17.16], [3.57, 10.22, 17.16], [0.7, 8.18, 17.16], [0.01, 7.15, 18.93], [2.87, 11.24, 18.93], [3.57, 7.15, 18.93], [0.7, 11.24, 18.93], [0.01, 10.22, 20.7], [2.87, 8.18, 20.7], [3.57, 10.22, 20.7], [0.7, 8.18, 20.7], [0.01, 7.15, 22.47], [2.87, 11.24, 22.47], [3.57, 7.15, 22.47], [0.7, 11.24, 22.47], [5.72, 10.24, 24.21], [2.87, 8.2, 24.2], [3.56, 10.25, 24.26], [0.71, 8.21, 24.22], [0.02, 7.1, 25.93], [2.87, 11.27, 26.04], [3.6, 7.13, 25.92], [0.71, 11.27, 26.0], [0.05, 10.02, 27.59], [2.95, 8.11, 27.69], [3.6, 10.15, 27.72], [0.8, 8.03, 27.69], [5.61, 8.51, 39.56], [2.75, 8.51, 39.5], [1.3, 10.55, 38.24], [4.19, 10.55, 38.24], [2.74, 8.51, 36.71], [5.61, 8.51, 36.77], [4.18, 10.55, 35.29], [1.31, 10.55, 35.29], [5.6, 8.44, 33.8], [2.74, 8.46, 33.87], [1.32, 10.53, 32.52], [4.16, 10.53, 32.49], [2.73, 8.5, 31.02], [5.57, 8.57, 30.98], [4.13, 10.63, 29.69], [1.36, 10.62, 29.77], [5.61, 0.34, 39.56], [2.75, 0.33, 39.5], [1.3, 2.38, 38.24], [4.19, 2.38, 38.24], [2.74, 0.33, 36.71], [5.61, 0.33, 36.77], [4.18, 2.38, 35.29], [1.31, 2.38, 35.29], [5.61, 0.38, 33.85], [2.74, 0.36, 33.89], [1.35, 2.45, 32.39], [4.16, 2.47, 32.43], [2.77, 0.35, 31.07], [5.61, 0.25, 31.1], [4.34, 2.2, 29.71], [1.2, 2.16, 29.69], [5.61, 4.43, 39.56], [2.75, 4.42, 39.5], [1.3, 6.46, 38.24], [4.19, 6.47, 38.24], [2.74, 4.42, 36.71], [5.61, 4.42, 36.77], [4.18, 6.46, 35.29], [1.31, 6.46, 35.29], [5.62, 4.44, 33.81], [2.75, 4.45, 33.78], [1.34, 6.4, 32.29], [4.16, 6.39, 32.33], [2.79, 4.45, 30.33], [5.68, 4.47, 30.82], [4.22, 6.6, 29.48], [1.12, 6.73, 29.39]], "relaxed_positions_A": [[5.6, 3.88, 6.77], [2.74, 2.25, 6.76], [3.57, 4.13, 6.52], [0.71, 2.0, 6.52], [0.01, 0.99, 8.27], [2.87, 5.14, 8.27], [3.57, 1.03, 8.31], [0.71, 5.1, 8.31], [0.0, 4.08, 10.11], [2.87, 2.05, 10.11], [3.56, 4.1, 10.07], [0.7, 2.03, 10.07], [0.01, 1.02, 11.85], [2.87, 5.11, 11.85], [3.57, 1.02, 11.85], [0.7, 5.11, 11.85], [0.01, 4.09, 13.62], [2.87, 2.04, 13.62], [3.57, 4.09, 13.62], [0.7, 2.04, 13.62], [0.01, 1.02, 15.39], [2.87, 5.11, 15.39], [3.57, 1.02, 15.39], [0.7, 5.11, 15.39], [0.01, 4.09, 17.16], [2.87, 2.04, 17.16], [3.57, 4.09, 17.16], [0.7, 2.04, 17.16], [0.01, 1.02, 18.93], [2.87, 5.11, 18.93], [3.57, 1.02, 18.93], [0.7, 5.11, 18.93], [0.01, 4.09, 20.7], [2.87, 2.04, 20.7], [3.57, 4.09, 20.7], [0.7, 2.04, 20.7], [0.01, 1.02, 22.47], [2.87, 5.11, 22.47], [3.57, 1.02, 22.47], [0.7, 5.11, 22.47], [0.01, 4.07, 24.26], [2.86, 2.06, 24.2], [3.55, 4.1, 24.28], [0.7, 2.03, 24.24], [0.02, 1.05, 26.06], [2.86, 5.12, 26.08], [3.59, 1.04, 25.97], [0.7, 5.09, 26.03], [5.71, 4.35, 27.96], [2.87, 2.2, 27.58], [3.51, 4.29, 28.01], [0.73, 2.31, 27.62], [5.6, 10.01, 6.77], [2.74, 8.38, 6.76], [3.57, 10.26, 6.52], [0.71, 8.13, 6.52], [0.01, 7.13, 8.27], [2.87, 11.27, 8.27], [3.57, 7.16, 8.31], [0.71, 11.23, 8.31], [0.0, 10.21, 10.11], [2.87, 8.19, 10.11], [3.56, 10.23, 10.07], [0.7, 8.16, 10.07], [0.01, 7.15, 11.85], [2.87, 11.24, 11.85], [3.57, 7.15, 11.85], [0.7, 11.24, 11.85], [0.01, 10.22, 13.62], [2.87, 8.18, 13.62], [3.57, 10.22, 13.62], [0.7, 8.18, 13.62], [0.01, 7.15, 15.39], [2.87, 11.24, 15.39], [3.57, 7.15, 15.39], [0.7, 11.24, 15.39], [0.01, 10.22, 17.16], [2.87, 8.18, 17.16], [3.57, 10.22, 17.16], [0.7, 8.18, 17.16], [0.01, 7.15, 18.93], [2.87, 11.24, 18.93], [3.57, 7.15, 18.93], [0.7, 11.24, 18.93], [0.01, 10.22, 20.7], [2.87, 8.18, 20.7], [3.57, 10.22, 20.7], [0.7, 8.18, 20.7], [0.01, 7.15, 22.47], [2.87, 11.24, 22.47], [3.57, 7.15, 22.47], [0.7, 11.24, 22.47], [5.73, 10.24, 24.22], [2.88, 8.2, 24.22], [3.57, 10.24, 24.25], [0.72, 8.21, 24.21], [0.03, 7.11, 25.93], [2.88, 11.27, 26.03], [3.61, 7.12, 25.93], [0.73, 11.27, 25.99], [0.07, 10.03, 27.6], [2.96, 8.11, 27.72], [3.64, 10.14, 27.67], [0.82, 8.05, 27.66], [5.6, 8.52, 39.57], [2.74, 8.51, 39.5], [1.29, 10.56, 38.24], [4.18, 10.56, 38.24], [2.74, 8.51, 36.72], [5.6, 8.51, 36.77], [4.17, 10.56, 35.29], [1.31, 10.56, 35.29], [5.6, 8.45, 33.82], [2.74, 8.46, 33.87], [1.31, 10.54, 32.52], [4.16, 10.54, 32.47], [2.73, 8.51, 31.06], [5.57, 8.57, 30.96], [4.1, 10.63, 29.65], [1.35, 10.62, 29.79], [5.6, 0.34, 39.57], [2.74, 0.34, 39.5], [1.29, 2.38, 38.24], [4.18, 2.38, 38.24], [2.74, 0.34, 36.72], [5.6, 0.34, 36.77], [4.17, 2.38, 35.29], [1.31, 2.38, 35.29], [5.6, 0.38, 33.86], [2.74, 0.36, 33.89], [1.35, 2.45, 32.39], [4.16, 2.47, 32.42], [2.75, 0.36, 31.09], [5.59, 0.24, 31.09], [4.32, 2.2, 29.72], [1.18, 2.16, 29.67], [5.6, 4.43, 39.57], [2.74, 4.42, 39.5], [1.29, 6.47, 38.24], [4.18, 6.47, 38.24], [2.74, 4.42, 36.72], [5.6, 4.42, 36.77], [4.17, 6.47, 35.29], [1.31, 6.47, 35.29], [5.61, 4.44, 33.82], [2.74, 4.46, 33.78], [1.32, 6.4, 32.26], [4.16, 6.39, 32.33], [2.79, 4.43, 30.34], [5.69, 4.46, 30.8], [4.24, 6.6, 29.52], [1.14, 6.74, 29.36]], "largest_force_eV_per_A": 0.014}, "notes_on_the_results": {"warnings": ["r²SCAN all but closes InN's gap, so its edges are less sure.", "The Fermi level has reached r²SCAN's own conduction band, whose carriers hold it back, so the barriers are less sure. The edges are read just behind the relaxed atoms.", "A negative barrier's size isn't reliable, since the edges were corrected after the charge had settled, and the k-mesh misses the band's extremum. It means that there is little or no barrier, and that the other is about the gap."]}, "run_times": ["structure search with the learned potential PET-MAD and D3 (152 atoms): 503 s on 16 vCPUs (AMD EPYC).", "r²SCAN+rVV10 potentials and edges of a bulk crystal in our DFT code (4 atoms): 4 s on 16 vCPUs (AMD EPYC).", "HSE06 band edges of a bulk crystal in our DFT code (4 atoms): 6 s on 16 vCPUs (AMD EPYC).", "r²SCAN+rVV10 relaxation of a slab in our DFT code, 7 runs (48 to 152 atoms): 49 to 761 s each on 16 vCPUs (AMD EPYC).", "r²SCAN+rVV10 single point of a slab in our DFT code, 3 runs (152 atoms): 283 to 385 s each on 60 vCPUs (Intel Xeon).", "r²SCAN+rVV10 single point of a slab in our DFT code, 4 runs (48 to 104 atoms): 56 to 138 s each on 16 vCPUs (AMD EPYC)."]}